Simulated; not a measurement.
{"formula": "Bi2AuF12", "space_group": "P-1", "property": "Bader charges", "method": {"name": "r²SCAN+rVV10, with Bader's analysis of the density", "program": "our DFT code", "known_error": "In our tests on over 100 crystals, our DFT code's and VASP's mean charges of an element differed by 0.01 e in the median, and by about 0.3 e at most, in perchlorates, where our DFT code's match a calculation with all the electrons."}, "notes": ["A Bader charge is not an oxidation state: in a salt it's usually smaller, and in an alloy it also counts how the atoms share the space.", "Our own script averages the atoms' charges, and gives any maximum of the density on a bond between two like atoms of a non-metal or metalloid to those atoms.", "The values leave out spin–orbit coupling.", "The remaining notes are on the crystal's structure and ground state.", "Without a U, the gap in r²SCAN+rVV10 of a compound with moments on an open d shell can be several times too narrow.", "With spin–orbit coupling a gap in r²SCAN+rVV10 is usually too narrow, so it needn't be nearer the real one than the gap without.", "r²SCAN+rVV10 can choose the wrong magnetic order, or give one to a crystal that really has none."], "caution": "The crystal's structure or ground state is in some doubt; see the notes after the results.", "values": {"mean_charges_e": {"Bi": 2.97, "Au": 1.35, "F": -0.61}, "mean_basin_volumes_Å3": {"Bi": 12.0, "Au": 17.7, "F": 14.6}}, "structure": {"cell": {"a": 5.03, "b": 5.35, "c": 8.632, "alpha": 79.04, "beta": 90.68, "gamma": 72.26}, "sites": [["Bi", "2i", 0.2401, 0.5388, 0.7165], ["Au", "1a", 0, 0, 0], ["F", "2i", 0.1764, 0.3076, 0.933], ["F", "2i", 0.1412, 0.2727, 0.6159], ["F", "2i", 0.1502, 0.2304, 0.2805], ["F", "2i", 0.3148, 0.7701, 0.875], ["F", "2i", 0.3471, 0.7597, 0.5339], ["F", "2i", 0.3637, 0.6853, 0.2197]], "relaxed_in": "r²SCAN+rVV10", "starting_structure": "a guess, made by putting other elements into another crystal's structure, and relaxing or resizing it with learned potentials"}, "ground_state": {"method": "r²SCAN+rVV10", "program": "our DFT code", "energy_above_hull_meV_per_atom": 78, "magnetic_order": "antiferromagnetic"}, "notes_on_the_results": {"notes": ["The remaining notes are on the crystal's structure and ground state.", "The ground state's band edges weren't searched for again with spin–orbit coupling, so its gap with that may be too wide."]}, "run_times": {"this_property": ["Our DFT code, r²SCAN+rVV10 single point with Bader charges (30 atoms, 96 k-points, spin-polarised): 85 s on 16 vCPUs (AMD EPYC)."]}}